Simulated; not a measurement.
{"material": "P4₂/mnm GeO₂(110) on P-4m2 InGaP₂(100) [zincblende (110)]", "family": "junctions of semiconductors and insulators", "design": {"substrate": "InGaP2", "film": "GeO2", "fit": 1}, "method": "One abrupt interface between two stoichiometric slabs in vacuum, at 0 K, with the film strained to the substrate. Indices are on the axes of each space group's standard setting. Each crystal was relaxed beforehand in r²SCAN+rVV10 in VASP. The learned potential PET-MAD ranked its faces and endings, and with D3 chose the arrangement, and but for magnetic metals and some other magnets set the film's thinning and inner displacements and each slab's far face, which DFT holds as they are. r²SCAN+rVV10 in our DFT code (PAW, 480 eV, dipole correction) relaxed up to 6 Å on each side of the interface, and the same atoms of each slab alone, for up to three pairs of endings. The values are those of the pair with the highest work of separation less the cost of its two cuts, which is the potential's less what the bare slabs gain in DFT. Band edges are those of the unstrained bulk crystals in HSE06, plus any spin–orbit shift from r²SCAN in VASP, lined up by the atoms' potentials in each slab's middle, and followed to the interface along any field there.", "check_against_measurements": {"summary": "The valence offsets were compared with published measurements on 103 pairs, whatever face was measured, and the conduction offsets on 40, many of them derived from measured gaps. They were 0.91 and 0.93 eV off (root mean square). Half of the valence offsets were within 0.38 eV, but 19 missed by over 1 eV, and the worst by 3.9 eV. Sorted afterwards, those with a face that is said to be made neutral by a partly filled plane, or with a warning of a field, did no better than predicting no change, and those with a gap of over 6 eV were about 1.2 eV off. The work and the dipole are unchecked. About a fifth of the library was added after this comparison: most of its magnets, ordered alloys and semimetals, every crystal of over 24 atoms, and those with Pr, Nd or a noble gas.", "properties": {"valence offset": {"bar": "missed, with a mean error in a change of 0.92 eV, against a bar of 0.35 and 1.76 for predicting no change", "least_change_taken_as_resolved": "0.95 eV"}, "conduction offset": {"bar": "missed, with a mean error in a change of 0.70 eV, against a bar of 0.35 and 1.42 for predicting no change", "least_change_taken_as_resolved": "0.95 eV"}}}, "warnings": ["Under this face, InGaP₂'s ordered cell has planes with unlike shares of In and Ga, where a random alloy's are alike. So its bare levels and the values belong to this ordering and ending, and needn't be the alloy's.", "InGaP₂ is a small ordered cell, which stands for a crystal whose mixed atoms are usually disordered. Its gap and band edges may differ from a random one's by a few tenths of an eV.", "Nothing tests how far the two crystals would react in time, or whether this interface could be grown. Other faces, endings or oxygen contents can give very different values."], "substrate": {"formula": "InGaP2", "space_group": "P-4m2", "lattice_lengths_A": [3.985, 3.985, 5.709], "face": "(100)", "cells_in_the_ending": 1, "outer_planes_before_relaxing": "InP, GaP at 2.0 Å", "on_the_relaxed_bare_face": "each element's outermost atom lies at a depth of 0.0 Å for P, 0.6 Å for In and 2.1 Å for Ga", "hse06_gap_eV": 1.78, "r2scan_rvv10_gap_without_spin_orbit_coupling_eV": 1.39, "spin_orbit_coupling_included": true, "bare_ionisation_energy_eV": 5.42, "bare_electron_affinity_eV": 3.64}, "film": {"formula": "GeO2", "space_group": "P4_2/mnm", "lattice_lengths_A": [4.4, 4.4, 2.875], "face": "(110)", "cells_in_the_ending": 1, "outer_planes_before_relaxing": "O, Ge₂O₂ at 1.2 Å, O at 2.4 Å", "on_the_relaxed_bare_face": "each element's outermost atom lies at a depth of 0.0 Å for O and 1.1 Å for Ge", "note": "The lattice lengths are the unstrained crystal's, and the bare levels the strained film's.", "hse06_gap_eV": 3.75, "r2scan_rvv10_gap_without_spin_orbit_coupling_eV": 2.51, "spin_orbit_coupling_included": true, "bare_ionisation_energy_eV": 9.52, "bare_electron_affinity_eV": 5.77}, "fit": "4 cells of GeO₂(110) on 3 of InGaP₂(100), with [001] along [001], in 68.2 Å² and 216 atoms; the film is strained by −0.7% and −3.9% in the plane and +0.4% along its normal", "values": {"valence_offset_eV": -2.07, "conduction_offset_eV": -0.1, "work_of_separation_J_per_m2": 0.76, "shortest_distance_across_A": 1.69, "interface_dipole_eV": 2.03, "alignment": "between types I and II, as the two conduction edges are nearly level"}, "standard_errors": {"work_of_separation_J_per_m2": 0.01, "valence_offset_eV": 0.03, "conduction_offset_eV": 0.03, "interface_dipole_eV": 0.2}, "definitions": {"valence_offset_eV": "The film's valence edge less the substrate's.", "conduction_offset_eV": "The film's conduction edge less the substrate's.", "work_of_separation_J_per_m2": "The energy to part the interface into two relaxed slabs, with the film still strained.", "shortest_distance_across_A": "The shortest distance between an atom of the substrate and one of the film.", "interface_dipole_eV": "How far joining raises the film's levels against the substrate's, from where a common vacuum level puts them.", "standard_errors": "Rough allowances for tied endings, a field in a slab, charge in r²SCAN's bands or a semimetal's gap on the k-mesh. They aren't statistical, and leave out the method's own error."}, "search": ["the learned potential PET-MAD, with D3's dispersion, relaxed 32 placings of 2 pairs of endings, and has a work of separation of 0.70 J/m² for this one", "InGaP₂ ends, before relaxing and in one cell of its face, in InP, GaP at 2.0 Å", "GeO₂ ends, before relaxing and in one cell of its face, in O, Ge₂O₂ at 1.2 Å, O at 2.4 Å", "InGaP₂'s indices are on its ordered cell's axes, and its (100) is the (110) face of its parent zincblende"], "other_endings": ["in the same DFT with InGaP₂ ending in GaP, InP at 2.0 Å, which ranks 0.01 J/m² behind: valence offset −2.13 eV, conduction offset −0.16 eV, dipole +1.63 eV and work of separation 0.74 J/m², with a bare ionisation energy of 5.76 eV for InGaP₂ and O–P nearest across (its joined cell's furthest atom, of Ge, moved 0.89 Å)", "another pair of endings ties with the first, in this ranking or in the potential's alone, so its values could have come first"], "bonding": "shortest distance across 1.69 Å (O–P, the film's atom first); contacts within 1.17 times their covalent radii and 0.7 Å of both atoms' shortest: O–P 1.5 per nm² at 1.69 Å, O–In 2.9 per nm² at 2.14–2.27 Å, Ge–P 1.5 per nm² at 2.39 Å, Ge–In 1.5 per nm² at 2.61 Å", "structure": {"cell_A": [[0.0, 5.709, 0.0], [-11.954, 0.0, 0.0], [0.0, 0.0, 56.0]], "symbols": "Ga P In P Ga P In P Ga P In P Ga P In P Ga P In P Ga P In P Ga P In P Ga P In P Ga P In P Ga P In P Ga P In P Ga P In P Ga P In P Ga P In P Ga P In P Ga P In P Ga P In P Ga P In P O Ge Ge O O O O Ge Ge O O O O Ge Ge O O O O Ge Ge O O O O Ge Ge O O O O Ge Ge O O O O Ge Ge O O O O Ge Ge O O O O Ge Ge O O O O Ge Ge O O O O Ge Ge O O O O Ge Ge O O O O Ge Ge O O O O Ge Ge O O O O Ge Ge O O O O Ge Ge O O O O Ge Ge O O O O Ge Ge O O O O Ge Ge O O O O Ge Ge O O O O Ge Ge O O O O Ge Ge O O O O Ge Ge O O O O Ge Ge O O O", "substrate_atoms": 72, "positions_from_the_learned_potential_A": [[-5.98, 2.5, 7.72], [-7.97, 1.45, 7.02], [-7.97, 0.02, 9.16], [-5.98, 4.18, 9.33], [-5.97, 2.84, 11.31], [-7.97, 1.52, 11.24], [-7.97, 0.0, 13.26], [-5.98, 4.16, 13.26], [-5.98, 2.85, 15.26], [-7.97, 1.55, 15.26], [-7.97, 0.0, 17.25], [-5.98, 4.16, 17.25], [-5.98, 2.85, 19.24], [-7.97, 1.55, 19.24], [-7.97, 0.0, 21.23], [-5.98, 4.16, 21.23], [-5.98, 2.85, 23.23], [-7.97, 1.55, 23.23], [-7.97, 5.67, 25.17], [-5.98, 4.13, 25.26], [-5.95, 2.73, 27.2], [-7.97, 1.47, 27.19], [-7.97, 5.5, 29.03], [-5.84, 4.08, 29.15], [-2.0, 2.5, 7.72], [-3.99, 1.45, 7.02], [-3.98, 0.02, 9.16], [-1.99, 4.18, 9.33], [-1.99, 2.84, 11.31], [-3.98, 1.52, 11.24], [-3.98, 0.0, 13.26], [-1.99, 4.16, 13.26], [-1.99, 2.85, 15.26], [-3.98, 1.55, 15.26], [-3.98, 0.0, 17.25], [-1.99, 4.16, 17.25], [-1.99, 2.85, 19.24], [-3.98, 1.55, 19.24], [-3.98, 0.0, 21.23], [-1.99, 4.16, 21.23], [-1.99, 2.85, 23.23], [-3.98, 1.55, 23.23], [-3.98, 5.69, 25.18], [-1.99, 4.17, 25.22], [-1.99, 2.99, 27.28], [-3.91, 1.61, 27.13], [-3.98, 0.02, 28.98], [-1.99, 4.23, 29.34], [-9.97, 2.5, 7.72], [-0.0, 1.45, 7.02], [-11.95, 0.02, 9.16], [-9.96, 4.18, 9.33], [-9.96, 2.84, 11.31], [-11.95, 1.52, 11.24], [0.0, 0.0, 13.26], [-9.96, 4.16, 13.26], [-9.96, 2.85, 15.26], [0.0, 1.55, 15.26], [0.0, 0.0, 17.25], [-9.96, 4.16, 17.25], [-9.96, 2.85, 19.24], [0.0, 1.55, 19.24], [0.0, 0.0, 21.23], [-9.96, 4.16, 21.23], [-9.96, 2.85, 23.23], [0.0, 1.55, 23.23], [-0.01, 5.69, 25.18], [-9.96, 4.14, 25.25], [-10.0, 2.73, 27.19], [-0.08, 1.61, 27.13], [-11.95, 0.02, 28.97], [-10.09, 4.07, 29.15], [-7.97, 3.7, 48.98], [-4.99, 3.7, 47.54], [-7.97, 5.13, 47.9], [-6.1, 5.13, 47.86], [-3.87, 5.13, 47.85], [-7.97, 3.7, 46.51], [-4.99, 3.7, 45.76], [-7.97, 3.7, 44.64], [-4.99, 5.13, 44.5], [-3.18, 5.13, 44.57], [-6.8, 5.13, 44.57], [-4.98, 3.7, 43.34], [-7.97, 3.7, 42.67], [-4.99, 3.7, 41.45], [-7.97, 5.13, 41.45], [-6.15, 5.12, 41.45], [-3.82, 5.13, 41.44], [-7.97, 3.7, 40.22], [-4.99, 3.7, 39.55], [-7.97, 3.7, 38.32], [-4.99, 5.13, 38.32], [-3.16, 5.12, 38.32], [-6.81, 5.13, 38.32], [-4.98, 3.7, 37.1], [-7.97, 3.7, 36.42], [-4.98, 3.7, 35.24], [-7.97, 5.17, 35.21], [-6.13, 5.11, 35.15], [-3.81, 5.12, 35.14], [-7.97, 3.68, 34.05], [-4.94, 3.67, 33.18], [-7.97, 3.69, 32.33], [-5.03, 5.15, 32.08], [-3.16, 5.18, 31.95], [-6.83, 5.07, 32.0], [-5.05, 3.7, 30.65], [-2.0, 3.7, 48.98], [-10.96, 3.7, 47.54], [-2.0, 5.13, 47.9], [-0.12, 5.13, 47.86], [-9.85, 5.13, 47.85], [-2.0, 3.7, 46.51], [-10.97, 3.7, 45.76], [-2.0, 3.7, 44.64], [-10.96, 5.13, 44.5], [-9.15, 5.13, 44.57], [-0.82, 5.13, 44.57], [-10.96, 3.7, 43.34], [-2.0, 3.7, 42.67], [-10.96, 3.7, 41.45], [-2.0, 5.13, 41.45], [-0.17, 5.12, 41.45], [-9.8, 5.13, 41.44], [-2.0, 3.7, 40.22], [-10.96, 3.7, 39.55], [-2.0, 3.7, 38.32], [-10.96, 5.13, 38.32], [-9.14, 5.12, 38.32], [-0.83, 5.13, 38.32], [-10.96, 3.7, 37.1], [-2.0, 3.7, 36.42], [-10.97, 3.7, 35.24], [-2.0, 5.11, 35.23], [-0.19, 5.12, 35.14], [-9.82, 5.11, 35.15], [-2.0, 3.69, 33.89], [-11.01, 3.67, 33.18], [-2.0, 3.72, 31.94], [-10.91, 5.15, 32.08], [-9.11, 5.07, 32.01], [-0.83, 5.18, 31.95], [-10.89, 3.7, 30.65], [-7.97, 0.84, 48.98], [-4.99, 0.84, 47.54], [-7.97, 2.27, 47.9], [-6.1, 2.27, 47.86], [-3.87, 2.27, 47.85], [-7.97, 0.84, 46.51], [-4.99, 0.84, 45.76], [-7.97, 0.84, 44.64], [-4.99, 2.27, 44.5], [-3.18, 2.27, 44.57], [-6.8, 2.27, 44.57], [-4.98, 0.84, 43.34], [-7.97, 0.84, 42.67], [-4.99, 0.84, 41.45], [-7.97, 2.27, 41.45], [-6.15, 2.27, 41.45], [-3.82, 2.28, 41.44], [-7.97, 0.84, 40.22], [-4.99, 0.84, 39.55], [-7.97, 0.84, 38.32], [-4.99, 2.27, 38.32], [-3.16, 2.27, 38.32], [-6.81, 2.28, 38.32], [-4.98, 0.84, 37.1], [-7.97, 0.84, 36.42], [-5.0, 0.85, 35.22], [-7.97, 2.22, 35.22], [-6.13, 2.29, 35.17], [-3.81, 2.28, 35.16], [-7.97, 0.85, 34.01], [-4.96, 0.87, 33.26], [-7.98, 0.85, 31.37], [-5.02, 2.24, 31.98], [-3.15, 2.24, 31.83], [-6.83, 2.32, 31.9], [-5.01, 0.8, 30.78], [-2.0, 0.84, 48.98], [-10.96, 0.84, 47.54], [-2.0, 2.27, 47.9], [-0.12, 2.27, 47.86], [-9.85, 2.27, 47.85], [-2.0, 0.84, 46.51], [-10.97, 0.84, 45.76], [-2.0, 0.84, 44.64], [-10.96, 2.27, 44.5], [-9.15, 2.27, 44.57], [-0.82, 2.27, 44.57], [-10.96, 0.84, 43.34], [-2.0, 0.84, 42.67], [-10.96, 0.84, 41.45], [-2.0, 2.27, 41.45], [-0.17, 2.27, 41.45], [-9.8, 2.28, 41.44], [-2.0, 0.84, 40.22], [-10.96, 0.84, 39.55], [-2.0, 0.84, 38.32], [-10.96, 2.27, 38.32], [-9.14, 2.27, 38.32], [-0.83, 2.28, 38.32], [-10.96, 0.84, 37.1], [-2.0, 0.84, 36.42], [-10.95, 0.85, 35.22], [-2.0, 2.3, 35.24], [-0.19, 2.28, 35.16], [-9.82, 2.29, 35.17], [-2.0, 0.86, 34.01], [-10.98, 0.87, 33.26], [-2.0, 0.86, 32.27], [-10.93, 2.24, 31.98], [-9.11, 2.32, 31.9], [-0.84, 2.24, 31.84], [-10.93, 0.8, 30.78]], "relaxed_positions_A": [[-5.98, 2.5, 7.72], [-7.97, 1.45, 7.02], [-7.97, 0.02, 9.16], [-5.98, 4.18, 9.33], [-5.97, 2.84, 11.31], [-7.97, 1.52, 11.24], [-7.97, 0.0, 13.26], [-5.98, 4.16, 13.26], [-5.98, 2.85, 15.26], [-7.97, 1.55, 15.26], [-7.97, 0.0, 17.25], [-5.98, 4.16, 17.25], [-5.98, 2.85, 19.24], [-7.97, 1.55, 19.24], [-7.97, 0.0, 21.23], [-5.98, 4.16, 21.23], [-5.98, 2.85, 23.23], [-7.97, 1.55, 23.23], [-7.93, 5.66, 25.18], [-5.92, 4.16, 25.24], [-5.93, 2.8, 27.21], [-7.89, 1.53, 27.12], [-8.06, 5.69, 29.07], [-5.96, 4.16, 29.18], [-2.0, 2.5, 7.72], [-3.99, 1.45, 7.02], [-3.98, 0.02, 9.16], [-1.99, 4.18, 9.33], [-1.99, 2.84, 11.31], [-3.98, 1.52, 11.24], [-3.98, 0.0, 13.26], [-1.99, 4.16, 13.26], [-1.99, 2.85, 15.26], [-3.98, 1.55, 15.26], [-3.98, 0.0, 17.25], [-1.99, 4.16, 17.25], [-1.99, 2.85, 19.24], [-3.98, 1.55, 19.24], [-3.98, 0.0, 21.23], [-1.99, 4.16, 21.23], [-1.99, 2.85, 23.23], [-3.98, 1.55, 23.23], [-3.93, 5.71, 25.24], [-1.95, 4.16, 25.27], [-1.91, 2.89, 27.31], [-3.9, 1.63, 27.21], [-4.12, 0.1, 29.12], [-2.05, 4.32, 29.31], [-9.97, 2.5, 7.72], [-0.0, 1.45, 7.02], [-11.95, 0.02, 9.16], [-9.96, 4.18, 9.33], [-9.96, 2.84, 11.31], [-11.95, 1.52, 11.24], [0.0, 0.0, 13.26], [-9.96, 4.16, 13.26], [-9.96, 2.85, 15.26], [0.0, 1.55, 15.26], [0.0, 0.0, 17.25], [-9.96, 4.16, 17.25], [-9.96, 2.85, 19.24], [0.0, 1.55, 19.24], [0.0, 0.0, 21.23], [-9.96, 4.16, 21.23], [-9.96, 2.85, 23.23], [0.0, 1.55, 23.23], [0.0, 5.77, 25.27], [-9.97, 4.19, 25.13], [-9.87, 2.89, 27.08], [0.07, 1.56, 27.31], [-11.68, -0.23, 29.13], [-9.76, 3.91, 29.08], [-8.35, 3.66, 49.17], [-5.36, 3.66, 47.73], [-8.35, 5.09, 48.09], [-6.48, 5.09, 48.05], [-4.25, 5.09, 48.04], [-8.35, 3.66, 46.7], [-5.37, 3.66, 45.95], [-8.35, 3.66, 44.83], [-5.36, 5.09, 44.69], [-3.55, 5.09, 44.76], [-7.18, 5.09, 44.76], [-5.36, 3.66, 43.53], [-8.35, 3.66, 42.86], [-5.36, 3.66, 41.64], [-8.35, 5.09, 41.64], [-6.53, 5.09, 41.64], [-4.2, 5.1, 41.63], [-8.35, 3.66, 40.41], [-5.36, 3.66, 39.73], [-8.35, 3.66, 38.51], [-5.36, 5.09, 38.51], [-3.54, 5.09, 38.51], [-7.19, 5.1, 38.51], [-5.36, 3.66, 37.29], [-8.35, 3.66, 36.61], [-5.36, 3.66, 35.4], [-8.37, 5.14, 35.38], [-6.52, 5.08, 35.32], [-4.21, 5.09, 35.34], [-8.35, 3.65, 34.2], [-5.34, 3.65, 33.28], [-8.37, 3.66, 32.45], [-5.41, 5.13, 32.17], [-3.56, 5.13, 31.93], [-7.22, 5.04, 32.08], [-5.39, 3.68, 30.7], [-2.37, 3.66, 49.17], [-11.34, 3.66, 47.73], [-2.37, 5.09, 48.09], [-0.5, 5.09, 48.05], [-10.22, 5.09, 48.04], [-2.37, 3.66, 46.7], [-11.34, 3.66, 45.95], [-2.38, 3.66, 44.83], [-11.34, 5.09, 44.69], [-9.53, 5.09, 44.76], [-1.2, 5.09, 44.76], [-11.34, 3.66, 43.53], [-2.38, 3.66, 42.86], [-11.34, 3.66, 41.64], [-2.37, 5.09, 41.64], [-0.55, 5.09, 41.64], [-10.17, 5.1, 41.63], [-2.37, 3.66, 40.41], [-11.34, 3.66, 39.73], [-2.37, 3.66, 38.51], [-11.34, 5.09, 38.51], [-9.52, 5.09, 38.51], [-1.21, 5.1, 38.51], [-11.34, 3.66, 37.29], [-2.38, 3.66, 36.61], [-11.36, 3.66, 35.38], [-2.37, 5.04, 35.38], [-0.56, 5.1, 35.37], [-10.19, 5.09, 35.39], [-2.39, 3.66, 34.17], [-11.34, 3.64, 33.51], [-2.27, 3.69, 31.61], [-11.35, 5.07, 32.29], [-9.51, 5.05, 32.17], [-1.28, 5.15, 32.22], [-11.58, 3.68, 31.11], [-8.35, 0.81, 49.17], [-5.36, 0.81, 47.73], [-8.35, 2.24, 48.09], [-6.48, 2.24, 48.05], [-4.25, 2.24, 48.04], [-8.35, 0.81, 46.7], [-5.37, 0.81, 45.95], [-8.35, 0.81, 44.83], [-5.36, 2.24, 44.69], [-3.55, 2.24, 44.76], [-7.18, 2.24, 44.76], [-5.36, 0.81, 43.53], [-8.35, 0.81, 42.86], [-5.36, 0.81, 41.64], [-8.35, 2.24, 41.64], [-6.53, 2.23, 41.64], [-4.2, 2.24, 41.63], [-8.35, 0.81, 40.41], [-5.36, 0.81, 39.73], [-8.35, 0.81, 38.51], [-5.36, 2.24, 38.51], [-3.54, 2.23, 38.51], [-7.19, 2.24, 38.51], [-5.36, 0.81, 37.29], [-8.35, 0.81, 36.61], [-5.38, 0.81, 35.37], [-8.37, 2.19, 35.38], [-6.52, 2.25, 35.33], [-4.21, 2.24, 35.36], [-8.35, 0.82, 34.19], [-5.31, 0.84, 33.38], [-8.43, 0.82, 31.51], [-5.39, 2.22, 32.08], [-3.53, 2.25, 31.86], [-7.22, 2.29, 32.0], [-5.39, 0.8, 30.87], [-2.37, 0.81, 49.17], [-11.34, 0.81, 47.73], [-2.37, 2.24, 48.09], [-0.5, 2.24, 48.05], [-10.22, 2.24, 48.04], [-2.37, 0.81, 46.7], [-11.34, 0.81, 45.95], [-2.38, 0.81, 44.83], [-11.34, 2.24, 44.69], [-9.53, 2.24, 44.76], [-1.2, 2.24, 44.76], [-11.34, 0.81, 43.53], [-2.38, 0.81, 42.86], [-11.34, 0.81, 41.64], [-2.37, 2.24, 41.64], [-0.55, 2.23, 41.64], [-10.17, 2.24, 41.63], [-2.37, 0.81, 40.41], [-11.34, 0.81, 39.73], [-2.37, 0.81, 38.51], [-11.34, 2.24, 38.51], [-9.52, 2.23, 38.51], [-1.21, 2.24, 38.51], [-11.34, 0.81, 37.29], [-2.38, 0.81, 36.61], [-11.34, 0.81, 35.38], [-2.38, 2.29, 35.39], [-0.56, 2.22, 35.4], [-10.18, 2.24, 35.41], [-2.45, 0.82, 34.2], [-11.38, 0.83, 33.46], [-2.45, 0.82, 32.45], [-11.36, 2.23, 32.17], [-9.52, 2.27, 32.1], [-1.29, 2.17, 32.08], [-11.31, 0.75, 31.0]], "largest_force_eV_per_A": 0.228}, "run_times": ["structure search with the learned potential PET-MAD and D3 (216 atoms): 970 s on 16 vCPUs (AMD EPYC).", "r²SCAN+rVV10 potentials and edges of a bulk crystal in our DFT code, 2 runs (4 to 6 atoms): 4 to 5 s each on 16 vCPUs (AMD EPYC).", "HSE06 band edges of a bulk crystal in our DFT code, 2 runs (4 to 6 atoms): 5 to 8 s each on 16 vCPUs (AMD EPYC).", "r²SCAN+rVV10 relaxation of a slab in our DFT code, 7 runs (72 to 216 atoms): 96 to 3,596 s each on 16 vCPUs (AMD EPYC, Intel Xeon).", "r²SCAN+rVV10 single point of a slab in our DFT code, 5 runs (72 to 216 atoms): 32 to 373 s each on 16 vCPUs (AMD EPYC, Intel Xeon)."]}